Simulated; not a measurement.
{"formula": "Ra2ZnGe2O7", "space_group": "P-42_1m", "property": "Bader charges", "method": {"name": "r²SCAN, with Bader's analysis of the density", "program": "our DFT code", "known_error": "In our tests on over 100 crystals, our DFT code's and VASP's mean charges of an element differed by 0.01 e in the median, and by about 0.3 e at most, in perchlorates, where our DFT code's match a calculation with all the electrons."}, "notes": ["A Bader charge is not an oxidation state: in a salt it's usually smaller, and in an alloy it also counts how the atoms share the space.", "Our own script averages the atoms' charges, and gives any maximum of the density on a bond between two like atoms of a non-metal or metalloid to those atoms.", "The values leave out spin–orbit coupling.", "The remaining notes are on the crystal's structure and ground state.", "Nearly all the compounds of Ra from which the hull is built are copies of like elements' compounds, so a missing competing phase is likelier than usual.", "The gap in r²SCAN is typically 20 to 30% too narrow, by our tests."], "values": {"mean_charges_e": {"Ra": 1.68, "Zn": 1.34, "Ge": 2.4, "O": -1.36}, "mean_basin_volumes_Å3": {"Ra": 28.5, "Zn": 11.5, "Ge": 8.5, "O": 16.8}}, "structure": {"cell": {"a": 8.456, "c": 5.719}, "sites": [["Ra", "4e", 0.1653, 0.6653, 0.4919], ["Zn", "2a", 0, 0, 0], ["Ge", "4e", 0.3594, 0.8594, 0.0354], ["O", "2c", 0, 0.5, 0.8511], ["O", "4e", 0.3613, 0.8613, 0.734], ["O", "8f", 0.079, 0.1848, 0.8223]], "relaxed_in": "r²SCAN", "starting_structure": "a guess, made by putting other elements into another crystal's structure, with its cell estimated from like compounds, by learned potentials and a fit to DFT's volumes"}, "ground_state": {"method": "r²SCAN", "program": "our DFT code", "energy_above_hull_meV_per_atom": 0, "magnetic_order": "none"}, "run_times": {"this_property": ["Our DFT code, r²SCAN single point with Bader charges (24 atoms, 175 k-points): 36 s on 16 vCPUs (Intel Xeon)."]}}